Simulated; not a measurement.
{"material": "Pm-3m NdZn(100) on Fd-3m Ge(100)", "family": "metals on semiconductors and insulators", "design": {"substrate": "Ge", "film": "NdZn", "fit": 1}, "method": "One abrupt interface between two stoichiometric slabs in vacuum, at 0 K, with the film strained to the substrate. Indices are on the axes of each space group's standard setting. Each crystal was relaxed beforehand in r²SCAN+rVV10 in VASP. The learned potential PET-MAD ranked its faces and endings, and with D3 chose the arrangement, and but for magnetic metals and some other magnets set the film's thinning and inner displacements and each slab's far face, which DFT holds as they are. r²SCAN+rVV10 in our DFT code (PAW, 480 eV, dipole correction) relaxed up to 6 Å on each side of the interface, and the same atoms of each slab alone, for up to three pairs of endings. The values are those of the pair with the highest work of separation less the cost of its two cuts, which is the potential's less what the bare slabs gain in DFT. Band edges are those of the unstrained bulk crystals in HSE06, plus any spin–orbit shift from r²SCAN in VASP, lined up by the atoms' potentials in each slab's middle, and followed to the interface along any field there.", "check_against_measurements": {"summary": "The barriers were compared with published measurements on 249 pairs, whatever face was measured and with a pair's two barriers related by its measured gap, and were 0.45 eV off for electrons and 0.53 for holes (root mean square), with the largest misses on wide gaps. Their differences between two substrates under one metal beat predicting none, though for electrons only narrowly without the gaps of over 5 eV, but those between two metals on one substrate didn't: they were 0.44 eV off against 0.38, though 70% of those measured at 0.2 eV or more had the right sign. The works were compared with those of 62 pairs, mostly from liquid drops on ceramics or glass and then raised by 28% (the median by which the solid metals' calculated surface energies exceed their liquids' measured surface tensions), and were 0.76 J/m² too high on average, most of all on nitrides, SiC and diamond, and their differences were worse than predicting none (1.04 against 0.54 J/m²). The dipole is unchecked. Where two metals' barriers were calculated to differ by 0.65 eV or more, the measured difference was typically a third of that, so a ranking of metals is the calculation's, and may not hold in real contacts. The 25 electron barriers that were calculated at 0.6 eV or less, with 1.5 eV or more for holes, were 0.5 eV too low on average. About a fifth of the library was added after this comparison: most of its magnets, ordered alloys and semimetals, every crystal of over 24 atoms, and those with Pr, Nd or a noble gas. Eleven electron barriers with those metals, seven of them Cr's, were then 0.77 eV off, or 0.43 without Cr on BN, which was 2.2 eV too low. Three more were stopped unfinished.", "properties": {"electron barrier": {"bar": "missed, with an error in a change of substrate of 0.63 eV, against a bar of 0.40 and 1.31 for predicting no change", "least_change_taken_as_resolved": "0.65 eV"}, "hole barrier": {"bar": "missed, with an error in a change of substrate of 0.80 eV, against a bar of 0.40 and 1.71 for predicting no change", "least_change_taken_as_resolved": "0.8 eV"}}, "failed": {"a barrier's change between two metals on one substrate": "an error of 0.44 eV, against a bar of 0.40 and 0.38 for predicting no change", "work of separation": "an error in a change of 1.04 J/m², against a bar of 0.45 and 0.54 for predicting no change"}}, "known_limit": "Against measurements of liquid metals on crystals with a gap, this method's works of separation did worse than predicting no change. They are those of ideal, clean faces, and can be many times the measured ones, above all on diamond, SiC and nitrides. Our DFT code often warns that a k-mesh, which is shifted off Γ, lacks the crystal's symmetry. For 107 bulk crystals with that warning, the HSE06 gaps were within 0.1 eV of VASP's. Its effect on the slabs is untested.", "warnings": ["The 4f electrons of Nd are held in the core, as for a trivalent atom, by pslibrary's PAW files with an added f projector that was set by agreement with VASP.", "Nothing tests how far the two crystals would react in time, or whether this interface could be grown. Other faces, endings or oxygen contents can give very different values."], "caution": "Some of these results are doubtful; see the notes after them.", "substrate": {"formula": "Ge", "space_group": "Fd-3m", "lattice_lengths_A": [5.658, 5.658, 5.658], "face": "(100)", "cells_in_the_ending": 1, "outer_planes_before_relaxing": "Ge, Ge at 1.4 Å, Ge at 2.8 Å", "hse06_gap_eV": 0.67, "r2scan_rvv10_gap_without_spin_orbit_coupling_eV": 0.44, "spin_orbit_coupling_included": true, "bare_ionisation_energy_eV": 4.55, "bare_electron_affinity_eV": 3.88}, "film": {"formula": "NdZn", "space_group": "Pm-3m", "lattice_lengths_A": [3.652, 3.652, 3.652], "face": "(100)", "cells_in_the_ending": 1, "outer_planes_before_relaxing": "Nd, Zn at 1.8 Å", "on_the_relaxed_bare_face": "each element's outermost atom lies at a depth of 0.0 Å for Nd and 1.7 Å for Zn", "note": "The lattice lengths are the unstrained crystal's, and the bare levels the strained film's.", "bare_work_function_eV": 3.18}, "fit": "5 cells of NdZn(100) on 4 of Ge(100), with [02-1] along [011], in 64.0 Å² and 112 atoms; the film is strained by −2.0% and −2.0% in the plane and +3.2% along its normal", "values": {"electron_barrier_eV": 0.31, "hole_barrier_eV": 0.36, "work_of_separation_J_per_m2": 2.41, "shortest_distance_across_A": 2.83, "interface_dipole_eV": -1.01}, "standard_errors": {}, "definitions": {"electron_barrier_eV": "The substrate's conduction edge less the Fermi level.", "hole_barrier_eV": "The Fermi level less the substrate's valence edge.", "work_of_separation_J_per_m2": "The energy to part the interface into two relaxed slabs, with the film still strained.", "shortest_distance_across_A": "The shortest distance between an atom of the substrate and one of the film.", "interface_dipole_eV": "How far joining raises the film's levels against the substrate's, from where a common vacuum level puts them."}, "search": ["the learned potential PET-MAD, with D3's dispersion, relaxed 32 placings of 2 pairs of endings, and has a work of separation of 2.55 J/m² for this one", "Ge ends, before relaxing and in one cell of its face, in Ge, Ge at 1.4 Å, Ge at 2.8 Å", "NdZn ends, before relaxing and in one cell of its face, in Nd, Zn at 1.8 Å", "the far face of Ge, away from the interface, is capped with hydrogen, which the count of atoms includes", "the potential has no spin, and was given La in place of Nd"], "other_endings": ["in the same DFT with NdZn ending in Zn, Nd at 1.8 Å, which ranks 0.42 J/m² behind: electron barrier 0.51 eV, hole barrier 0.16 eV, dipole −0.24 eV and work of separation 2.07 J/m², with a bare work function of 4.14 eV for NdZn and Zn–Ge nearest across (its joined cell's furthest atom, of Zn, moved 1.47 Å; less sure, for a rearranged joined cell)"], "bonding": "shortest distance across 2.83 Å (Nd–Ge, the film's atom first); contacts within 1.17 times their covalent radii and 0.7 Å of both atoms' shortest: Nd–Ge 39.0 per nm² at 2.83–3.48 Å", "structure": {"cell_A": [[8.002, 0.0, 0.0], [0.0, 8.002, 0.0], [0.0, 0.0, 51.2]], "symbols": "Ge Ge Ge Ge Ge Ge Ge Ge Ge Ge Ge Ge Ge Ge Ge Ge H H Ge Ge Ge Ge Ge Ge Ge Ge Ge Ge Ge Ge Ge Ge Ge Ge H H Ge Ge Ge Ge Ge Ge Ge Ge Ge Ge Ge Ge Ge Ge Ge Ge H H Ge Ge Ge Ge Ge Ge Ge Ge Ge Ge Ge Ge Ge Ge Ge Ge H H Zn Nd Zn Nd Zn Nd Zn Nd Zn Nd Zn Nd Zn Nd Zn Nd Zn Nd Zn Nd Zn Nd Zn Nd Zn Nd Zn Nd Zn Nd Zn Nd Zn Nd Zn Nd Zn Nd Zn Nd", "substrate_atoms": 72, "positions_from_the_learned_potential_A": [[0.01, 2.01, 7.76], [0.0, 0.01, 9.14], [2.0, 0.0, 10.54], [2.0, 2.0, 11.97], [-0.0, 2.0, 13.38], [-0.0, 4.0, 14.8], [2.0, 4.0, 16.21], [2.0, 2.0, 17.63], [0.0, 2.0, 19.04], [0.0, 0.0, 20.45], [2.0, -0.0, 21.87], [2.0, 2.0, 23.28], [8.0, 2.0, 24.7], [7.98, 0.01, 26.12], [1.99, 0.01, 27.5], [1.98, 1.99, 29.01], [1.19, 2.02, 6.81], [6.81, 2.01, 6.82], [0.01, 6.01, 7.76], [0.0, 4.01, 9.14], [2.0, 4.01, 10.54], [2.0, 6.01, 11.97], [-0.0, 6.0, 13.38], [-0.0, 8.0, 14.8], [2.0, 8.0, 16.21], [2.0, 6.0, 17.63], [0.0, 6.0, 19.04], [-0.0, 4.0, 20.45], [2.0, 4.0, 21.87], [2.0, 6.0, 23.28], [7.99, 6.01, 24.7], [7.98, 4.01, 26.12], [1.99, 3.98, 27.5], [1.99, 6.0, 28.97], [1.19, 6.02, 6.81], [6.81, 6.01, 6.82], [4.01, 2.01, 7.76], [4.0, 0.01, 9.14], [6.0, 0.0, 10.54], [6.0, 2.0, 11.97], [4.0, 2.0, 13.38], [4.0, 4.0, 14.8], [6.0, 4.0, 16.21], [6.0, 2.0, 17.63], [4.0, 2.0, 19.04], [4.0, -0.0, 20.45], [6.0, -0.0, 21.87], [6.0, 2.0, 23.28], [4.0, 1.98, 24.7], [4.01, 7.98, 26.12], [5.99, 7.99, 27.58], [6.0, 1.99, 29.07], [5.2, 2.02, 6.81], [2.81, 2.01, 6.82], [4.01, 6.01, 7.76], [4.0, 4.01, 9.14], [6.0, 4.01, 10.54], [6.0, 6.01, 11.97], [4.0, 6.0, 13.38], [4.0, 8.0, 14.8], [6.0, 8.0, 16.21], [6.0, 6.0, 17.63], [4.0, 6.0, 19.04], [4.0, 4.0, 20.45], [6.0, 4.0, 21.87], [6.0, 6.0, 23.28], [4.0, 5.98, 24.7], [4.01, 3.98, 26.12], [6.0, 4.0, 27.58], [6.0, 6.0, 29.07], [5.2, 6.02, 6.81], [2.81, 6.01, 6.82], [0.32, 1.15, 44.39], [1.12, 3.55, 42.57], [0.32, 1.16, 40.63], [1.12, 3.56, 38.66], [0.32, 1.16, 36.78], [0.9, 3.7, 34.69], [0.79, 1.3, 32.85], [0.16, 3.97, 30.31], [1.92, 5.96, 44.39], [2.72, 0.35, 42.57], [1.92, 5.96, 40.63], [2.72, 0.36, 38.66], [1.92, 5.96, 36.78], [2.94, 0.24, 34.68], [1.97, 5.95, 32.61], [3.82, 0.03, 30.3], [5.13, 7.56, 44.39], [5.92, 1.95, 42.57], [5.12, 7.56, 40.63], [5.92, 1.96, 38.66], [5.12, 7.56, 36.78], [5.9, 1.96, 35.01], [5.26, 7.06, 32.8], [5.91, 1.95, 32.04], [6.73, 4.35, 44.39], [7.52, 6.75, 42.57], [6.72, 4.36, 40.63], [7.52, 6.76, 38.66], [6.72, 4.36, 36.78], [7.65, 6.95, 34.68], [6.58, 4.85, 32.77], [7.95, 7.83, 30.32], [3.52, 2.75, 44.39], [4.32, 5.15, 42.57], [3.52, 2.76, 40.63], [4.32, 5.16, 38.66], [3.52, 2.76, 36.78], [4.2, 4.93, 34.69], [3.0, 2.63, 32.76], [4.04, 4.15, 30.31]], "relaxed_positions_A": [[0.01, 2.01, 7.76], [0.0, 0.01, 9.14], [2.0, 0.0, 10.54], [2.0, 2.0, 11.97], [0.0, 2.0, 13.38], [0.0, 4.0, 14.8], [2.0, 4.0, 16.21], [2.0, 2.0, 17.63], [0.0, 2.0, 19.04], [0.0, 0.0, 20.45], [2.0, 0.0, 21.87], [2.0, 2.0, 23.28], [8.0, 2.01, 24.7], [8.01, 0.01, 26.12], [2.01, 0.03, 27.56], [1.99, 2.0, 29.09], [1.19, 2.02, 6.81], [6.81, 2.01, 6.82], [0.01, 6.01, 7.76], [0.0, 4.01, 9.14], [2.0, 4.01, 10.54], [2.0, 6.01, 11.97], [0.0, 6.0, 13.38], [0.0, 8.0, 14.8], [2.0, 8.0, 16.21], [2.0, 6.0, 17.63], [0.0, 6.0, 19.04], [0.0, 4.0, 20.45], [2.0, 4.0, 21.87], [2.0, 6.0, 23.28], [8.0, 6.01, 24.7], [7.99, 4.02, 26.12], [1.98, 3.97, 27.56], [1.99, 6.0, 29.06], [1.19, 6.02, 6.81], [6.81, 6.01, 6.82], [4.01, 2.01, 7.76], [4.0, 0.01, 9.14], [6.0, 0.0, 10.54], [6.0, 2.0, 11.97], [4.0, 2.0, 13.38], [4.0, 4.0, 14.8], [6.0, 4.0, 16.21], [6.0, 2.0, 17.63], [4.0, 2.0, 19.04], [4.0, 0.0, 20.45], [6.0, 0.0, 21.87], [6.0, 2.0, 23.28], [4.0, 1.99, 24.71], [4.01, 7.98, 26.13], [6.02, 7.98, 27.56], [6.02, 2.0, 29.07], [5.2, 2.02, 6.81], [2.81, 2.01, 6.82], [4.01, 6.01, 7.76], [4.0, 4.01, 9.14], [6.0, 4.01, 10.54], [6.0, 6.01, 11.97], [4.0, 6.0, 13.38], [4.0, 8.0, 14.8], [6.0, 8.0, 16.21], [6.0, 6.0, 17.63], [4.0, 6.0, 19.04], [4.0, 4.0, 20.45], [6.0, 4.0, 21.87], [6.0, 6.0, 23.28], [4.0, 5.99, 24.71], [3.99, 3.99, 26.13], [5.99, 4.02, 27.56], [6.02, 6.0, 29.09], [5.2, 6.02, 6.81], [2.81, 6.01, 6.82], [0.36, 1.16, 44.11], [1.15, 3.56, 42.3], [0.35, 1.17, 40.35], [1.15, 3.57, 38.38], [0.35, 1.17, 36.5], [0.96, 3.74, 34.51], [0.73, 1.33, 32.85], [0.15, 3.97, 30.29], [1.96, 5.96, 44.11], [2.75, 0.36, 42.3], [1.95, 5.97, 40.35], [2.75, 0.37, 38.38], [1.95, 5.97, 36.5], [2.94, 0.24, 34.5], [1.96, 5.98, 32.5], [3.85, 0.0, 30.24], [5.16, 7.56, 44.11], [5.95, 1.96, 42.3], [5.16, 7.57, 40.35], [5.95, 1.97, 38.38], [5.15, 7.57, 36.5], [5.96, 1.97, 34.91], [5.34, 7.13, 32.69], [5.92, 1.98, 31.9], [6.76, 4.36, 44.11], [7.55, 6.76, 42.3], [6.76, 4.37, 40.35], [7.55, 6.77, 38.38], [6.75, 4.37, 36.5], [7.66, 6.92, 34.55], [6.55, 4.83, 32.66], [7.94, 7.81, 30.33], [3.56, 2.76, 44.11], [4.35, 5.16, 42.3], [3.56, 2.77, 40.35], [4.35, 5.17, 38.38], [3.55, 2.77, 36.5], [4.23, 4.97, 34.52], [3.03, 2.6, 32.7], [4.06, 4.2, 30.31]], "largest_force_eV_per_A": 0.029}, "notes_on_the_results": {"warnings": ["The joined cell has rearranged, moving an atom of Nd in NdZn by 1.3 Å, and another search could end elsewhere."]}, "run_times": ["structure search with the learned potential PET-MAD and D3 (112 atoms): 217 s on 16 vCPUs (AMD EPYC).", "r²SCAN+rVV10 potentials and edges of a bulk crystal in our DFT code (2 atoms): 3 s on 16 vCPUs (AMD EPYC).", "HSE06 band edges of a bulk crystal in our DFT code (2 atoms): 4 s on 16 vCPUs (AMD EPYC).", "r²SCAN+rVV10 relaxation of a slab in our DFT code, 2 runs (72 to 112 atoms): 58 to 1,453 s each on 16 vCPUs (AMD EPYC, Intel Xeon).", "r²SCAN+rVV10 single point of a slab in our DFT code, 2 runs (72 to 112 atoms): 68 to 285 s each on 16 vCPUs (AMD EPYC, Intel Xeon).", "r²SCAN+rVV10 relaxation of a slab in our DFT code, 3 runs (40 to 112 atoms): 166 to 3,644 s each on 16 vCPUs (Intel Xeon).", "r²SCAN+rVV10 single point of a slab in our DFT code, 3 runs (40 to 112 atoms): 185 to 1,766 s each on 16 vCPUs (Intel Xeon).", "r²SCAN+rVV10 relaxation of a slab in our DFT code, 2 runs (40 to 112 atoms): 294 to 4,102 s each on 16 vCPUs (Intel Xeon)."]}